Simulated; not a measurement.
{"material": "Pnnm RuSb₂(101) on P2/c GdTaO₄(11-1)", "family": "junctions of semiconductors and insulators", "design": {"substrate": "GdTaO4", "film": "RuSb2", "fit": 1}, "method": "One abrupt interface between two stoichiometric slabs in vacuum, at 0 K, with the film strained to the substrate. Indices are on the axes of each space group's standard setting. Each crystal was relaxed beforehand in r²SCAN+rVV10 in VASP. The learned potential PET-MAD ranked its faces and endings, and with D3 chose the arrangement, and but for magnetic metals and some other magnets set the film's thinning and inner displacements and each slab's far face, which DFT holds as they are. r²SCAN+rVV10 in our DFT code (PAW, 480 eV, dipole correction) relaxed up to 6 Å on each side of the interface, and the same atoms of each slab alone, for up to three pairs of endings. The values are those of the pair with the highest work of separation less the cost of its two cuts, which is the potential's less what the bare slabs gain in DFT. Band edges are those of the unstrained bulk crystals in HSE06, plus any spin–orbit shift from r²SCAN in VASP, lined up by the atoms' potentials in each slab's middle, and followed to the interface along any field there.", "check_against_measurements": {"summary": "The valence offsets were compared with published measurements on 103 pairs, whatever face was measured, and the conduction offsets on 40, many of them derived from measured gaps. They were 0.91 and 0.93 eV off (root mean square). Half of the valence offsets were within 0.38 eV, but 19 missed by over 1 eV, and the worst by 3.9 eV. Sorted afterwards, those with a face that is said to be made neutral by a partly filled plane, or with a warning of a field, did no better than predicting no change, and those with a gap of over 6 eV were about 1.2 eV off. The work and the dipole are unchecked. About a fifth of the library was added after this comparison: most of its magnets, ordered alloys and semimetals, every crystal of over 24 atoms, and those with Pr, Nd or a noble gas.", "properties": {"valence offset": {"bar": "missed, with a mean error in a change of 0.92 eV, against a bar of 0.35 and 1.76 for predicting no change", "least_change_taken_as_resolved": "0.95 eV"}, "conduction offset": {"bar": "missed, with a mean error in a change of 0.70 eV, against a bar of 0.35 and 1.42 for predicting no change", "least_change_taken_as_resolved": "0.95 eV"}}}, "known_limit": "Where our DFT code holds a lanthanide's 4f shell in the core, it uses pslibrary's PAW files with an added f projector. That projector was set by agreement with VASP, so a repeat in VASP isn't wholly independent.", "warnings": ["The 4f electrons of Gd are held in the core, as for a trivalent atom, by pslibrary's PAW files with an added f projector that was set by agreement with VASP.", "Nothing tests how far the two crystals would react in time, or whether this interface could be grown. Other faces, endings or oxygen contents can give very different values."], "caution": "Some of these results are doubtful; see the notes after them.", "substrate": {"formula": "GdTaO4", "space_group": "P2/c", "lattice_lengths_A": [5.141, 5.462, 5.326], "face": "(11-1)", "cells_in_the_ending": 1, "outer_planes_before_relaxing": "O₃, Gd₂TaO at 1.0 Å, TaO at 1.3 Å, O₃ at 2.0 Å", "on_the_relaxed_bare_face": "each element's outermost atom lies at a depth of 0.0 Å for O, 1.1 Å for Ta and 1.1 Å for Gd", "hse06_gap_eV": 5.6, "r2scan_rvv10_gap_without_spin_orbit_coupling_eV": 4.54, "spin_orbit_coupling_included": true, "bare_ionisation_energy_eV": 8.11, "bare_electron_affinity_eV": 2.51}, "film": {"formula": "RuSb2", "space_group": "Pnnm", "lattice_lengths_A": [5.96, 6.696, 3.201], "face": "(101)", "cells_in_the_ending": 1, "outer_planes_before_relaxing": "Sb₂, Ru₂ at 0.5 Å, Sb₂ at 1.0 Å, Sb₂ at 2.8 Å", "on_the_relaxed_bare_face": "each element's outermost atom lies at a depth of 0.0 Å for Sb and 0.5 Å for Ru", "note": "The lattice lengths are the unstrained crystal's, and the bare levels the strained film's.", "hse06_gap_eV": 0.52, "r2scan_rvv10_gap_without_spin_orbit_coupling_eV": 0.17, "spin_orbit_coupling_included": true, "bare_ionisation_energy_eV": 4.89, "bare_electron_affinity_eV": 4.37}, "fit": "2 cells of RuSb₂(101) on 2 of GdTaO₄(11-1), with [10-1] along [101], in 93.5 Å² and 240 atoms; the film is strained by +3.2% and −0.1% in the plane and −0.6% along its normal", "values": {"valence_offset_eV": 3.5, "conduction_offset_eV": -1.58, "work_of_separation_J_per_m2": 0.73, "shortest_distance_across_A": 2.18, "interface_dipole_eV": 0.28, "alignment": "straddling (type I), with the lower conduction edge in RuSb₂ and the higher valence edge in RuSb₂"}, "standard_errors": {}, "definitions": {"valence_offset_eV": "The film's valence edge less the substrate's.", "conduction_offset_eV": "The film's conduction edge less the substrate's.", "work_of_separation_J_per_m2": "The energy to part the interface into two relaxed slabs, with the film still strained.", "shortest_distance_across_A": "The shortest distance between an atom of the substrate and one of the film.", "interface_dipole_eV": "How far joining raises the film's levels against the substrate's, from where a common vacuum level puts them."}, "search": ["the learned potential PET-MAD, with D3's dispersion, relaxed 32 placings, and has a work of separation of 0.75 J/m² for this one", "GdTaO₄ ends, before relaxing and in one cell of its face, in O₃, Gd₂TaO at 1.0 Å, TaO at 1.3 Å, O₃ at 2.0 Å", "RuSb₂ ends, before relaxing and in one cell of its face, in Sb₂, Ru₂ at 0.5 Å, Sb₂ at 1.0 Å, Sb₂ at 2.8 Å", "the potential has no spin, and was given Y in place of Gd"], "other_endings": [], "bonding": "shortest distance across 2.18 Å (Ru–O, the film's atom first); contacts within 1.17 times their covalent radii and 0.7 Å of both atoms' shortest: Ru–O 2.1 per nm² at 2.18–2.34 Å, Sb–O 1.1 per nm² at 2.19 Å, Sb–Ta 1.1 per nm² at 2.84 Å, Sb–Gd 2.1 per nm² at 3.15–3.69 Å, Ru–Gd 1.1 per nm² at 3.50 Å", "structure": {"cell_A": [[6.959, 0.0, 0.0], [-0.278, 13.431, 0.0], [0.0, 0.0, 53.76]], "symbols": "O O O O Ta Gd Gd Ta O O O O O O O O Ta Gd Gd Ta O O O O O O O O Ta Gd Gd Ta O O O O O O O O Ta Gd Gd Ta O O O O O O O O Ta Gd Gd Ta O O O O O O O O Ta Gd Gd Ta O O O O O O O O Ta Gd Gd Ta O O O O O O O O Ta Gd Gd Ta O O O O O O O O Ta Gd Gd Ta O O O O O O O O Ta Gd Gd Ta O O O O O O O O Ta Gd Gd Ta O O O O O O O O Ta Gd Gd Ta O O O O Sb Sb Ru Ru Sb Sb Sb Sb Ru Ru Sb Sb Sb Sb Ru Ru Sb Sb Sb Sb Ru Ru Sb Sb Sb Sb Ru Ru Sb Sb Sb Sb Ru Ru Sb Sb Sb Sb Ru Ru Sb Sb Sb Sb Ru Ru Sb Sb Sb Sb Ru Ru Sb Sb Sb Sb Ru Ru Sb Sb Sb Sb Ru Ru Sb Sb Sb Sb Ru Ru Sb Sb Sb Sb Ru Ru Sb Sb Sb Sb Ru Ru Sb Sb Sb Sb Ru Ru Sb Sb Sb Sb Ru Ru Sb Sb", "substrate_atoms": 144, "positions_from_the_learned_potential_A": [[2.69, 3.65, 6.79], [6.58, 4.02, 7.22], [5.07, 6.42, 7.1], [4.56, 0.16, 7.53], [1.39, 2.98, 7.92], [3.04, 6.04, 7.92], [4.83, 2.5, 8.0], [6.46, 5.74, 8.05], [-0.02, 1.6, 7.91], [2.73, 2.03, 8.87], [1.34, 4.57, 8.98], [4.66, 4.6, 9.01], [6.35, 6.18, 10.0], [2.99, 6.36, 10.17], [5.13, 2.01, 10.21], [0.88, 2.49, 10.86], [4.65, 5.11, 10.9], [3.0, 1.57, 11.04], [1.17, 4.82, 11.19], [6.49, 1.28, 11.27], [3.29, 3.91, 11.34], [6.02, 4.37, 11.93], [1.22, 0.07, 11.99], [4.77, 0.2, 12.17], [6.37, 1.76, 13.19], [2.96, 1.88, 13.36], [1.49, 4.31, 13.42], [4.22, 4.76, 14.05], [4.66, 0.69, 14.08], [6.33, 3.86, 14.22], [1.18, 0.37, 14.31], [2.85, 3.54, 14.45], [6.64, 6.19, 14.48], [2.41, 6.64, 15.11], [4.56, 2.35, 15.17], [1.15, 2.47, 15.34], [2.75, 4.03, 16.36], [6.3, 4.16, 16.54], [4.83, 6.58, 16.6], [4.22, 0.32, 17.23], [1.04, 2.96, 17.26], [2.71, 6.14, 17.4], [4.52, 2.64, 17.49], [6.19, 5.82, 17.62], [6.64, 1.74, 17.66], [2.41, 2.2, 18.29], [0.94, 4.62, 18.34], [4.49, 4.75, 18.52], [6.09, 6.3, 19.54], [2.67, 6.43, 19.7], [4.82, 2.14, 19.77], [0.6, 2.6, 20.42], [4.37, 5.21, 20.44], [2.71, 1.68, 20.5], [0.89, 4.93, 20.63], [6.19, 1.37, 20.76], [2.99, 4.03, 20.82], [5.75, 4.46, 21.47], [0.96, 0.18, 21.52], [4.53, 0.25, 21.68], [6.08, 1.84, 22.67], [2.85, 2.03, 22.75], [1.2, 4.64, 22.9], [3.93, 4.91, 23.65], [4.39, 0.83, 23.59], [6.05, 3.91, 23.7], [0.88, 0.49, 23.78], [2.49, 3.63, 23.79], [6.27, 6.34, 24.15], [5.47, 13.41, 24.6], [4.45, 2.48, 24.69], [0.94, 2.62, 24.5], [6.03, 10.37, 6.79], [2.96, 10.73, 7.22], [1.45, 13.14, 7.1], [0.94, 6.88, 7.53], [4.73, 9.7, 7.92], [6.38, 12.75, 7.92], [1.21, 9.21, 8.0], [2.84, 12.46, 8.05], [3.32, 8.31, 7.91], [6.07, 8.75, 8.87], [4.68, 11.29, 8.98], [1.04, 11.31, 9.01], [2.73, 12.89, 10.0], [6.33, 13.08, 10.17], [1.51, 8.73, 10.21], [4.22, 9.21, 10.86], [1.03, 11.83, 10.9], [6.34, 8.28, 11.04], [4.51, 11.54, 11.19], [2.87, 8.0, 11.27], [6.63, 10.63, 11.34], [2.41, 11.08, 11.93], [4.56, 6.79, 11.99], [1.15, 6.92, 12.17], [2.75, 8.47, 13.19], [6.3, 8.6, 13.36], [4.83, 11.02, 13.42], [0.6, 11.48, 14.05], [1.04, 7.4, 14.08], [2.71, 10.58, 14.22], [4.52, 7.08, 14.31], [6.19, 10.26, 14.45], [3.02, 12.9, 14.48], [5.75, 13.36, 15.11], [0.94, 9.06, 15.17], [4.49, 9.19, 15.34], [6.09, 10.75, 16.36], [2.68, 10.87, 16.54], [1.21, 13.3, 16.6], [0.6, 7.03, 17.23], [4.38, 9.68, 17.26], [6.05, 12.85, 17.4], [0.9, 9.36, 17.49], [2.57, 12.53, 17.62], [3.02, 8.46, 17.66], [5.75, 8.91, 18.29], [4.28, 11.34, 18.34], [0.87, 11.46, 18.52], [2.47, 13.02, 19.54], [6.03, 13.14, 19.7], [1.2, 8.87, 19.77], [3.94, 9.3, 20.38], [0.74, 11.95, 20.42], [6.05, 8.4, 20.5], [4.24, 11.62, 20.65], [2.58, 8.09, 20.76], [6.35, 10.74, 20.85], [2.12, 11.18, 21.44], [4.26, 6.86, 21.51], [0.86, 7.04, 21.67], [2.55, 8.53, 22.71], [5.93, 8.63, 22.74], [4.48, 11.04, 22.92], [0.25, 11.6, 23.69], [0.76, 7.48, 23.59], [2.32, 10.71, 23.6], [4.16, 7.16, 23.76], [5.86, 10.2, 23.87], [2.7, 13.08, 23.98], [2.06, 6.86, 24.77], [0.69, 9.2, 24.41], [4.66, 9.18, 24.97], [4.55, 2.23, 46.96], [1.11, 0.82, 46.97], [5.39, 13.37, 46.44], [2.13, 3.13, 46.43], [6.63, 4.18, 46.24], [3.1, 5.61, 46.23], [3.0, 2.27, 44.21], [6.52, 0.82, 44.21], [3.76, 13.29, 43.75], [0.49, 3.25, 43.75], [4.99, 4.18, 43.3], [1.47, 5.65, 43.29], [1.44, 2.3, 41.47], [4.97, 0.83, 41.47], [2.22, 13.33, 40.97], [5.91, 3.25, 40.97], [3.42, 4.19, 40.48], [-0.12, 5.68, 40.47], [6.84, 2.3, 38.66], [3.41, 0.83, 38.67], [0.66, 13.33, 38.17], [4.35, 3.25, 38.17], [1.86, 4.19, 37.67], [5.28, 5.68, 37.67], [5.28, 2.3, 35.86], [1.85, 0.83, 35.87], [6.06, 13.33, 35.37], [2.79, 3.25, 35.37], [0.3, 4.19, 34.87], [3.73, 5.68, 34.86], [3.72, 2.3, 33.06], [0.3, 0.83, 33.06], [4.5, 13.33, 32.56], [1.23, 3.25, 32.56], [5.7, 4.19, 32.07], [2.17, 5.68, 32.06], [2.16, 2.34, 30.23], [5.68, 0.87, 30.27], [2.97, 13.38, 29.8], [6.63, 3.28, 29.75], [4.18, 4.21, 29.25], [0.66, 5.71, 29.29], [0.56, 2.32, 27.36], [4.03, 0.88, 27.45], [1.33, 13.32, 27.18], [5.05, 3.3, 26.94], [2.53, 4.23, 26.55], [6.1, 5.67, 26.59], [4.41, 8.94, 46.96], [0.97, 7.53, 46.97], [5.52, 6.65, 46.44], [1.99, 9.84, 46.43], [6.49, 10.89, 46.24], [2.96, 12.32, 46.23], [2.86, 8.98, 44.21], [6.38, 7.53, 44.21], [3.9, 6.57, 43.75], [0.35, 9.96, 43.75], [4.86, 10.9, 43.3], [1.33, 12.36, 43.29], [1.3, 9.02, 41.47], [4.83, 7.54, 41.47], [2.36, 6.61, 40.97], [5.77, 9.96, 40.97], [3.28, 10.91, 40.48], [-0.26, 12.39, 40.47], [6.7, 9.02, 38.66], [3.27, 7.54, 38.67], [0.8, 6.61, 38.17], [4.21, 9.96, 38.17], [1.72, 10.91, 37.67], [5.14, 12.39, 37.67], [5.14, 9.02, 35.86], [1.72, 7.54, 35.87], [6.2, 6.61, 35.37], [2.65, 9.96, 35.37], [0.16, 10.91, 34.87], [3.59, 12.39, 34.86], [3.58, 9.02, 33.06], [0.16, 7.54, 33.06], [4.64, 6.61, 32.56], [1.09, 9.96, 32.56], [5.56, 10.91, 32.07], [2.03, 12.39, 32.06], [2.02, 9.05, 30.25], [5.56, 7.56, 30.27], [3.11, 6.64, 29.76], [6.49, 9.98, 29.77], [4.01, 10.95, 29.25], [0.47, 12.43, 29.39], [0.45, 9.05, 27.39], [3.97, 7.6, 27.45], [1.56, 6.62, 27.0], [4.96, 10.05, 26.9], [2.4, 11.02, 26.72], [5.88, 12.48, 26.56]], "relaxed_positions_A": [[2.69, 3.65, 6.79], [6.58, 4.02, 7.22], [5.07, 6.42, 7.1], [4.56, 0.16, 7.53], [1.39, 2.98, 7.92], [3.04, 6.04, 7.92], [4.83, 2.5, 8.0], [6.46, 5.74, 8.05], [-0.02, 1.6, 7.91], [2.73, 2.03, 8.87], [1.34, 4.57, 8.98], [4.66, 4.6, 9.01], [6.35, 6.18, 10.0], [2.99, 6.36, 10.17], [5.13, 2.01, 10.21], [0.88, 2.49, 10.86], [4.65, 5.11, 10.9], [3.0, 1.57, 11.04], [1.17, 4.82, 11.19], [6.49, 1.28, 11.27], [3.29, 3.91, 11.34], [6.02, 4.37, 11.93], [1.22, 0.07, 11.99], [4.77, 0.2, 12.17], [6.37, 1.76, 13.19], [2.96, 1.88, 13.36], [1.49, 4.31, 13.42], [4.22, 4.76, 14.05], [4.66, 0.69, 14.08], [6.33, 3.86, 14.22], [1.18, 0.37, 14.31], [2.85, 3.54, 14.45], [6.64, 6.19, 14.48], [2.41, 6.64, 15.11], [4.56, 2.35, 15.17], [1.15, 2.47, 15.34], [2.75, 4.03, 16.36], [6.3, 4.16, 16.54], [4.83, 6.58, 16.6], [4.22, 0.32, 17.23], [1.04, 2.96, 17.26], [2.71, 6.14, 17.4], [4.52, 2.64, 17.49], [6.19, 5.82, 17.62], [6.64, 1.74, 17.66], [2.41, 2.2, 18.29], [0.94, 4.62, 18.34], [4.49, 4.75, 18.52], [6.09, 6.3, 19.54], [2.67, 6.44, 19.73], [4.84, 2.15, 19.77], [0.6, 2.6, 20.43], [4.38, 5.23, 20.45], [2.73, 1.68, 20.55], [0.9, 4.94, 20.67], [6.2, 1.37, 20.79], [3.02, 4.03, 20.85], [5.74, 4.48, 21.5], [0.95, 0.17, 21.53], [4.51, 0.3, 21.68], [6.09, 1.86, 22.69], [2.78, 2.0, 22.83], [1.21, 4.66, 22.95], [3.92, 4.94, 23.68], [4.41, 0.86, 23.61], [6.07, 3.95, 23.77], [0.93, 0.53, 23.84], [2.5, 3.64, 23.86], [6.27, 6.36, 24.28], [5.48, 13.47, 24.65], [4.39, 2.5, 24.67], [0.93, 2.68, 24.58], [6.03, 10.37, 6.79], [2.96, 10.73, 7.22], [1.45, 13.14, 7.1], [0.94, 6.88, 7.53], [4.73, 9.7, 7.92], [6.38, 12.75, 7.92], [1.21, 9.21, 8.0], [2.84, 12.46, 8.05], [3.32, 8.31, 7.91], [6.07, 8.75, 8.87], [4.68, 11.29, 8.98], [1.04, 11.31, 9.01], [2.73, 12.89, 10.0], [6.33, 13.08, 10.17], [1.51, 8.73, 10.21], [4.22, 9.21, 10.86], [1.03, 11.83, 10.9], [6.34, 8.28, 11.04], [4.51, 11.54, 11.19], [2.87, 8.0, 11.27], [6.63, 10.63, 11.34], [2.41, 11.08, 11.93], [4.56, 6.79, 11.99], [1.15, 6.92, 12.17], [2.75, 8.47, 13.19], [6.3, 8.6, 13.36], [4.83, 11.02, 13.42], [0.6, 11.48, 14.05], [1.04, 7.4, 14.08], [2.71, 10.58, 14.22], [4.52, 7.08, 14.31], [6.19, 10.26, 14.45], [3.02, 12.9, 14.48], [5.75, 13.36, 15.11], [0.94, 9.06, 15.17], [4.49, 9.19, 15.34], [6.09, 10.75, 16.36], [2.68, 10.87, 16.54], [1.21, 13.3, 16.6], [0.6, 7.03, 17.23], [4.38, 9.68, 17.26], [6.05, 12.85, 17.4], [0.9, 9.36, 17.49], [2.57, 12.53, 17.62], [3.02, 8.46, 17.66], [5.75, 8.91, 18.29], [4.28, 11.34, 18.34], [0.87, 11.46, 18.52], [2.47, 13.02, 19.54], [6.03, 13.14, 19.72], [1.22, 8.86, 19.78], [3.93, 9.3, 20.41], [0.76, 11.95, 20.44], [6.05, 8.4, 20.57], [4.25, 11.63, 20.68], [2.57, 8.09, 20.81], [6.38, 10.73, 20.84], [2.12, 11.19, 21.49], [4.26, 6.87, 21.54], [0.83, 7.07, 21.71], [2.52, 8.54, 22.74], [5.92, 8.64, 22.87], [4.57, 11.08, 22.93], [0.27, 11.62, 23.76], [0.73, 7.52, 23.64], [2.42, 10.72, 23.73], [4.14, 7.21, 23.85], [5.88, 10.26, 24.0], [2.76, 13.07, 24.04], [2.02, 6.89, 24.81], [0.68, 9.23, 24.51], [4.42, 9.35, 24.95], [4.53, 2.28, 47.03], [1.09, 0.87, 47.04], [5.36, 13.42, 46.51], [2.11, 3.18, 46.5], [6.61, 4.23, 46.3], [3.08, 5.66, 46.3], [2.98, 2.32, 44.27], [6.5, 0.87, 44.28], [3.74, 13.34, 43.82], [0.46, 3.3, 43.81], [4.97, 4.24, 43.37], [1.45, 5.7, 43.36], [1.41, 2.36, 41.54], [4.95, 0.88, 41.54], [2.2, 13.38, 41.04], [5.89, 3.3, 41.04], [3.39, 4.25, 40.54], [-0.14, 5.73, 40.54], [6.81, 2.36, 38.73], [3.39, 0.88, 38.74], [0.64, 13.38, 38.24], [4.33, 3.3, 38.24], [1.84, 4.25, 37.74], [5.26, 5.73, 37.73], [5.26, 2.36, 35.93], [1.83, 0.88, 35.94], [6.04, 13.38, 35.43], [2.77, 3.3, 35.44], [0.28, 4.25, 34.94], [3.7, 5.73, 34.93], [3.7, 2.36, 33.13], [0.28, 0.88, 33.13], [4.48, 13.38, 32.63], [1.21, 3.3, 32.63], [5.68, 4.25, 32.14], [2.15, 5.73, 32.13], [2.12, 2.38, 30.29], [5.65, 0.95, 30.34], [2.95, 13.43, 29.86], [6.61, 3.34, 29.83], [4.12, 4.27, 29.32], [0.62, 5.77, 29.37], [0.54, 2.39, 27.41], [4.0, 0.97, 27.53], [1.31, 13.38, 27.23], [5.05, 3.36, 27.05], [2.53, 4.29, 26.63], [6.08, 5.72, 26.7], [4.39, 9.0, 47.03], [0.95, 7.59, 47.04], [5.5, 6.71, 46.51], [1.97, 9.9, 46.5], [6.47, 10.95, 46.3], [2.94, 12.38, 46.3], [2.84, 9.04, 44.27], [6.36, 7.59, 44.28], [3.88, 6.63, 43.82], [0.33, 10.02, 43.81], [4.83, 10.95, 43.37], [1.31, 12.42, 43.36], [1.27, 9.07, 41.54], [4.81, 7.6, 41.54], [2.34, 6.66, 41.04], [5.75, 10.02, 41.04], [3.26, 10.96, 40.54], [-0.28, 12.45, 40.54], [6.68, 9.07, 38.73], [3.25, 7.6, 38.74], [0.78, 6.66, 38.24], [4.19, 10.02, 38.24], [1.7, 10.96, 37.74], [5.12, 12.45, 37.73], [5.12, 9.07, 35.93], [1.69, 7.6, 35.94], [6.18, 6.66, 35.43], [2.63, 10.02, 35.44], [0.14, 10.96, 34.94], [3.57, 12.45, 34.93], [3.56, 9.07, 33.13], [0.14, 7.6, 33.13], [4.62, 6.66, 32.63], [1.07, 10.02, 32.63], [5.54, 10.96, 32.14], [2.01, 12.45, 32.13], [1.99, 9.11, 30.29], [5.53, 7.64, 30.33], [3.08, 6.71, 29.81], [6.47, 10.05, 29.84], [4.01, 11.01, 29.32], [0.43, 12.49, 29.43], [0.38, 9.1, 27.43], [3.95, 7.69, 27.51], [1.57, 6.69, 27.1], [4.94, 10.11, 26.93], [2.33, 11.1, 26.86], [5.85, 12.56, 26.61]], "largest_force_eV_per_A": 0.016}, "notes_on_the_results": {"warnings": ["Alone, the slab of RuSb₂ has states deep in its gap, as a face that isn't fully reconstructed does. Its bare levels, the dipole and the work may therefore be far from a real surface's, and so may the line-up where the crystals hardly bond.", "The joined cell has next to no gap in r²SCAN, so the offsets depend on how the states there are filled."]}, "run_times": ["structure search with the learned potential PET-MAD and D3 (240 atoms): 512 s on 16 vCPUs (Intel Xeon).", "r²SCAN+rVV10 potentials and edges of a bulk crystal in our DFT code (12 atoms): 5 s on 16 vCPUs (AMD EPYC).", "HSE06 band edges of a bulk crystal in our DFT code (12 atoms): 31 s on 16 vCPUs (AMD EPYC).", "r²SCAN+rVV10 potentials and edges of a bulk crystal in our DFT code (6 atoms): 5 s on 16 vCPUs (AMD EPYC).", "HSE06 band edges of a bulk crystal in our DFT code (6 atoms): 38 s on 16 vCPUs (Intel Xeon).", "r²SCAN+rVV10 relaxation of a slab in our DFT code, 3 runs (144 to 240 atoms): 491 to 15,198 s each on 16 vCPUs (Intel Xeon).", "r²SCAN+rVV10 single point of a slab in our DFT code (240 atoms): 2,862 s on 60 vCPUs (Intel Xeon).", "r²SCAN+rVV10 single point of a slab in our DFT code (144 atoms): 271 s on 16 vCPUs (Intel Xeon).", "r²SCAN+rVV10 relaxation of a slab in our DFT code (96 atoms): 234 s on 16 vCPUs (Intel Xeon).", "r²SCAN+rVV10 single point of a slab in our DFT code (96 atoms): 155 s on 16 vCPUs (Intel Xeon)."]}